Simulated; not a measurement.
{"subject": "a clean grain boundary", "material": "TiN (rock salt)", "boundary": "Σ31 (7-32)[11-2] symmetric tilt boundary", "method": "Plane-wave PAW DFT in our DFT code, at 0 K, without vibrations or spin–orbit coupling. The cell is a periodic bicrystal of 176 atoms, with two equivalent boundaries about 12 Å apart. r²SCAN relaxed its atoms (to 0.01 eV/Å, from a shaken start in place of the program's test for saddles) and its third vector, with the other two held at r²SCAN's bulk lattice. The boundary's energy is the bicrystal's excess over the perfect crystal, on the same k-points in the plane. The work of separation is the energy to part one boundary into two faces in the same repeat, so it has no plastic work and no larger reconstruction. The faces are as the cut leaves them, and may keep part of the boundary. r²SCAN relaxed the faces on a coarser mesh, and their energy is on the bicrystal's. The values in PBEsol and RPBE are single points on r²SCAN's structures, scaled evenly to each method's own bulk volume. The bicrystal's mesh has 46 k-points, a Gaussian smearing of 0.15 eV is extrapolated to none, and the smooth cutoff's middle is 510 eV in r²SCAN, 480 eV in PBEsol and 480 eV in RPBE. The search for lower electronic states was on for these energies.", "search": "Potentials only proposed the structures. 709 trials, many with annealing, varied the grains' slide and the boundary's number of atoms, in one coincidence cell alone, at the crystal's own composition. Most ran on the learned potential NEP89, and the learned potential PET-MAD ranked the best. The first two searches, which were independent, ended on the same energy. r²SCAN relaxed 3 candidates, and this is the lowest that ended soundly, or the simplest within 0.003 J/m² plus 0.7% of it. The cut is the weakest that the potential found among 125 flat and wavy ones.", "lab_check": "Our energies of conducting compounds' boundaries have no lab check, as we found no usable measurement.", "our_tests": "These are of samples from all our crystals. Of 62 boundaries searched again, about three times as long and from other seeds, 4 fell by 3 to 5% in energy and no other by over 1%. In 30, grains 1.7 times as thick changed the energy by 1.3% on average (at most 6.5%), and the excess volume by 0.03 Å (10% of its mean). Relaxing 13 again, with no symmetry and the program's own tolerances and test for saddles, left 12 within 0.5%, while one grain of the other transformed. On six, VASP's r²SCAN was within 3% of our DFT code's in the work of separation, and in the energy within 4%, or 0.003 J/m² for a twin of 0.02.", "doubts": ["Its work of separation is an upper bound, as a larger repeat or a further search may find a weaker cut."], "geometry": {"relation": "The upper grain is the lower one turned by 180° about the boundary's normal.", "disorientation_deg": 52.2, "lower_grain's_directions": {"x": "[11-2]", "y": "[285]"}, "r²SCAN_lattice_constants_A": [4.232, 4.232, 4.232], "in_series": ["symmetric tilt about [11-2], at 52.2° (the tilt angle, which is 0° on (1-10))"]}, "boundary_energy_J_m2": {"r²SCAN": 2.678, "PBEsol": 2.829, "RPBE": 2.286}, "work_of_separation_J_m2": {"r²SCAN": 2.6, "PBEsol": 2.72, "RPBE": 1.87}, "agreement": "The methods agree on the sign of the boundary's energy, and span 20% of r²SCAN's value. The methods agree on the sign of the work of separation, and span 33% of r²SCAN's value.", "r²SCAN_plain_faces": {"about": "r²SCAN relaxed the perfect crystal's slab, 14 Å thick or more and in its smallest repeat, at the flat cut on this plane that the potential found weakest. Where the grains' planes differ, it's the mean of their two slabs. The work to those faces is the work of that cleaving less the boundary's energy.", "work_of_cleaving_the_perfect_crystal_J_m2": 5.31, "work_of_separation_to_those_faces_J_m2": 2.63}, "r²SCAN_form": {"about": "A bond joins unlike atoms within 2.64 Å, so any between like atoms go uncounted. An atom is disturbed if its nearest shells, of twelve or more atoms, lie, as a root mean square, over a tenth of the shortest bond from their places in either grain. A hole's radius is the distance from its middle to the nearest nucleus. Counts are for one boundary.", "excess_volume_A3_per_A2": 0.61, "repeat_in_coincidence_cells": 1, "repeat's_area_A2": 70.5, "the_boundary's_plane_is": "no mirror or glide plane", "disturbed_atoms_per_nm2": 59.6, "net_bonds_missing_per_nm2": 21.3, "bonds_cut_in_separation_per_nm2": 18.4, "shortest_distances_A": {"bicrystal": {"N–N": 2.48, "N–Ti": 1.93, "Ti–Ti": 2.6}, "bulk": {"N–N": 2.99, "N–Ti": 2.12, "Ti–Ti": 2.99}}, "roomiest_hole's_radius_A": {"bicrystal": 2.04, "bulk": 1.83}}, "r²SCAN_sites": {"about": "The 12 most disturbed of the boundary's unlike sites, and then the bulk's.", "columns": ["element", "height_over_the_boundary_A", "in_each_repeat", "bonds", "shortest_bond_A", "mean_bond_A", "voronoi_volume_A3", "bader_charge_e"], "rows": [["Ti", 0.2, 1, 4, 1.95, 2.0, 11.0, 1.57], ["N", 0.22, 1, 4, 1.93, 2.0, 10.7, -1.53], ["Ti", 0.23, 1, 4, 2.07, 2.13, 12.9, 1.41], ["N", -0.24, 1, 5, 2.04, 2.16, 10.8, -1.88], ["N", 0.25, 1, 4, 1.95, 2.04, 11.8, -1.56], ["Ti", 0.15, 1, 6, 2.07, 2.16, 10.0, 2.01], ["N", 0.34, 1, 6, 2.0, 2.25, 11.9, -1.77], ["Ti", 0.13, 1, 6, 1.97, 2.22, 11.5, 1.79], ["Ti", 1.05, 1, 5, 1.96, 2.1, 11.3, 1.89], ["N", 1.05, 1, 5, 2.07, 2.12, 11.5, -1.78], ["N", -1.23, 1, 4, 2.01, 2.03, 11.9, -1.57], ["Ti", -1.29, 1, 4, 2.0, 2.05, 12.4, 1.35], ["Ti", "bulk", null, 6, 2.12, 2.12, 9.5, 1.83], ["N", "bulk", null, 6, 2.12, 2.12, 9.5, -1.83]]}, "r²SCAN_other_forms": [{"repeat_in_coincidence_cells": 1, "boundary_energy_J_m2": 2.689, "excess_volume_A3_per_A2": 0.61}, {"repeat_in_coincidence_cells": 1, "boundary_energy_J_m2": 2.838, "excess_volume_A3_per_A2": 1.06}], "r²SCAN_structure": {"about": "The relaxed bicrystal, in Cartesian Å. One boundary lies at z = 12.44, and the other at about 0.", "cell": [[5.183, 0.0, 0.0], [-1.728, 13.605, 0.0], [0.0, 0.0, 24.875]], "atoms": ["Ti 3.31 8.07 0.13", "Ti 3.96 5.24 0.15", "Ti 3.36 0.29 0.20", "N -0.17 7.09 0.22", "Ti 2.50 11.10 0.23", "N 0.70 4.37 0.25", "N 1.66 1.34 0.34", "N 1.75 9.36 1.05", "Ti 0.11 2.69 1.05", "N 2.63 6.55 1.43", "Ti -0.92 13.34 1.53", "N 3.51 3.76 1.57", "Ti 0.02 10.41 1.66", "Ti 0.88 7.62 1.79", "N 4.34 0.86 1.87", "Ti 1.77 4.85 2.04", "N 3.48 11.56 2.07", "Ti 2.63 1.97 2.33", "N -0.81 8.76 2.39", "N 0.08 5.92 2.73", "Ti 1.82 12.69 2.82", "N 0.90 3.06 2.85", "Ti 2.64 9.86 2.88", "Ti 3.54 7.02 3.18", "N 1.78 0.21 3.24", "Ti 4.37 4.20 3.42", "N 0.90 10.93 3.47", "Ti 0.03 1.34 3.72", "N 1.78 8.09 3.73", "N 2.64 5.26 3.97", "Ti -0.82 12.01 4.01", "N 3.50 2.41 4.25", "Ti 0.08 9.20 4.31", "Ti 0.94 6.34 4.57", "N 2.65 13.15 4.59", "Ti 1.77 3.48 4.73", "N 3.51 10.28 4.83", "Ti 2.62 0.64 5.06", "N -0.80 7.44 5.07", "N 0.06 4.59 5.33", "Ti 1.75 11.36 5.36", "N 0.92 1.75 5.62", "Ti 2.65 8.54 5.63", "Ti 3.51 5.69 5.87", "N 0.06 12.49 5.92", "Ti 4.39 2.86 6.16", "N 0.91 9.63 6.17", "N 1.79 6.80 6.41", "Ti -1.68 13.57 6.43", "N 2.65 3.94 6.66", "Ti -0.81 10.74 6.75", "Ti 0.04 7.89 6.93", "N 3.52 1.09 6.96", "Ti 0.94 5.05 7.21", "N 2.64 11.82 7.26", "Ti 1.82 2.19 7.51", "N 3.51 8.98 7.52", "N 4.38 6.14 7.75", "Ti 0.95 12.94 7.83", "N 0.07 3.29 8.02", "Ti 1.76 10.06 8.04", "Ti 2.62 7.22 8.26", "N 0.93 0.42 8.30", "Ti 3.51 4.40 8.58", "N 0.06 11.15 8.64", "Ti 4.41 1.53 8.82", "N 0.93 8.32 8.82", "N 1.79 5.49 9.10", "Ti 3.54 12.23 9.20", "N 2.68 2.66 9.36", "Ti -0.83 9.39 9.47", "N 1.79 13.36 9.65", "Ti 0.09 6.57 9.67", "Ti 0.89 3.77 9.83", "N 2.63 10.48 9.91", "N 3.51 7.67 10.15", "Ti 1.80 0.96 10.16", "Ti 0.90 11.49 10.49", "N 4.41 4.86 10.51", "N 0.09 2.01 10.75", "Ti 1.92 8.82 10.98", "N -0.77 12.75 10.99", "Ti 2.77 6.06 10.99", "Ti 3.62 3.06 11.15", "N 0.15 9.76 11.21", "Ti 4.38 0.23 11.36", "N 0.96 7.03 11.39", "N 2.77 1.46 12.19", "Ti 0.14 5.54 12.57", "Ti -0.50 8.37 12.59", "Ti 0.10 13.31 12.64", "N 3.63 6.52 12.66", "Ti 0.95 2.50 12.66", "N 2.76 9.23 12.69", "N 1.79 12.26 12.78", "Ti 3.35 10.92 13.49", "N 1.71 4.24 13.49", "N 0.83 7.05 13.86", "Ti 4.37 0.27 13.96", "N -0.06 9.84 14.01", "Ti 3.44 3.20 14.09", "Ti 2.58 5.98 14.23", "N -0.89 12.75 14.31", "Ti 1.69 8.76 14.48", "N -0.02 2.05 14.51", "Ti 0.82 11.64 14.77", "N 4.27 4.84 14.83", "N 3.38 7.68 15.17", "Ti 1.63 0.92 15.25", "N 2.56 10.54 15.29", "Ti 0.81 3.75 15.32", "Ti -0.08 6.58 15.62", "N 1.68 13.40 15.67", "Ti -0.92 9.40 15.85", "N 2.55 2.67 15.90", "Ti 3.42 12.27 16.16", "N 1.68 5.51 16.17", "N 0.81 8.35 16.41", "Ti 4.27 1.59 16.45", "N -0.05 11.19 16.69", "Ti 3.37 4.41 16.75", "Ti 2.51 7.27 17.01", "N 0.81 0.46 17.02", "Ti 1.69 10.12 17.16", "N -0.06 3.32 17.27", "Ti 0.84 12.97 17.50", "N 4.26 6.16 17.51", "N 3.39 9.01 17.77", "Ti 1.70 2.25 17.80", "N 2.54 11.86 18.06", "Ti 0.81 5.06 18.06", "Ti -0.06 7.91 18.30", "N 3.40 1.12 18.36", "Ti -0.93 10.74 18.59", "N 2.54 3.97 18.61", "N 1.67 6.81 18.85", "Ti 5.14 0.03 18.87", "N 0.81 9.67 19.10", "Ti 4.26 2.87 19.19", "Ti 3.41 5.71 19.37", "N -0.06 12.52 19.39", "Ti 2.52 8.55 19.64", "N 0.81 1.78 19.69", "Ti 1.64 11.41 19.95", "N -0.06 4.62 19.95", "N -0.92 7.47 20.19", "Ti 2.51 0.67 20.27", "N 3.39 10.31 20.45", "Ti 1.69 3.55 20.48", "Ti 0.84 6.38 20.70", "N 2.53 13.18 20.74", "Ti -0.05 9.20 21.02", "N 3.39 2.45 21.07", "Ti -0.96 12.07 21.26", "N 2.53 5.29 21.26", "N 1.66 8.11 21.53", "Ti -0.08 1.38 21.64", "N 0.77 10.94 21.80", "Ti 4.28 4.21 21.91", "N 1.67 0.25 22.08", "Ti 3.37 7.04 22.10", "Ti 2.57 9.84 22.27", "N 0.83 3.12 22.35", "N -0.05 5.94 22.59", "Ti 1.66 12.64 22.60", "Ti 2.56 2.11 22.93", "N -0.96 8.75 22.95", "N 3.36 11.59 23.18", "Ti 1.54 4.78 23.42", "N 4.22 0.86 23.42", "Ti 0.68 7.54 23.43", "Ti -0.16 10.55 23.59", "N 3.30 3.85 23.64", "Ti -0.93 13.38 23.80", "N 2.50 6.58 23.83", "N 0.69 12.15 24.63"]}, "notes_on_the_results": {"doubts": ["In r²SCAN, PBEsol and RPBE the cleaved cell is spin-polarised."]}, "run_times": ["search for the boundary's low forms, on the learned potential NEP89 (in LAMMPS) and the learned potential PET-MAD, 2 runs: 676 to 885 s each on 16 vCPUs (AMD EPYC).", "r²SCAN relaxation of the bulk, in our DFT code (2 atoms): 16 s on 16 vCPUs (AMD EPYC).", "r²SCAN relaxation of one form of the boundary, with single points of it and of the perfect crystal, in our DFT code, 3 runs (176 atoms): 451 to 1,175 s each on 32 vCPUs (AMD EPYC, Intel Xeon).", "r²SCAN single points of the bicrystal and the perfect crystal, in our DFT code, 2 runs (176 atoms): 1,347 to 1,749 s each on 32 vCPUs (AMD EPYC 9755, Intel Xeon).", "search for the weakest cut, on the learned potential PET-MAD (176 atoms): 143 s on 16 vCPUs (AMD EPYC).", "r²SCAN relaxation and single point of the cleaved cell, in our DFT code, 2 runs (106 to 176 atoms): 2,010 to 16,116 s each on 32 vCPUs (AMD EPYC 9755, Intel Xeon).", "PBEsol relaxation of the bulk, in our DFT code (2 atoms): 14 s on 16 vCPUs (AMD EPYC).", "PBEsol single points of the bicrystal and the perfect crystal, in our DFT code (176 atoms): 534 s on 32 vCPUs (Intel Xeon).", "PBEsol single point of the cleaved cell, in our DFT code (176 atoms): 2,727 s on 32 vCPUs (AMD EPYC 9755).", "RPBE relaxation of the bulk, in our DFT code (2 atoms): 17 s on 16 vCPUs (AMD EPYC).", "RPBE single points of the bicrystal and the perfect crystal, in our DFT code (176 atoms): 636 s on 32 vCPUs (Intel Xeon).", "RPBE single point of the cleaved cell, in our DFT code (176 atoms): 2,211 s on 32 vCPUs (Intel Xeon).", "r²SCAN single points of the bicrystal and the perfect crystal, in our DFT code (176 atoms): 66 s on one H100.", "search for the perfect crystal's weakest flat cut, on the learned potential PET-MAD (106 atoms): 52 s on 8 vCPUs (AMD EPYC)."]}